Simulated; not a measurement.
{"material": "Fm-3m RbF(100) on I4mm BaSrTi₂O₆(110) [perovskite (100)]", "family": "junctions of semiconductors and insulators", "design": {"substrate": "BaSrTi2O6", "film": "RbF", "fit": 1}, "method": "One abrupt interface between two stoichiometric slabs in vacuum, at 0 K, with the film strained to the substrate. Indices are on the axes of each space group's standard setting. Each crystal was relaxed beforehand in r²SCAN+rVV10 in VASP. The learned potential PET-MAD ranked its faces and endings, and with D3 chose the arrangement, and but for magnetic metals and some other magnets set the film's thinning and inner displacements and each slab's far face, which DFT holds as they are. r²SCAN+rVV10 in our DFT code (PAW, 480 eV, dipole correction) relaxed up to 6 Å on each side of the interface, and the same atoms of each slab alone, for up to three pairs of endings. The values are those of the pair with the highest work of separation less the cost of its two cuts, which is the potential's less what the bare slabs gain in DFT. Band edges are those of the unstrained bulk crystals in HSE06, plus any spin–orbit shift from r²SCAN in VASP, lined up by the atoms' potentials in each slab's middle, and followed to the interface along any field there.", "check_against_measurements": {"summary": "The valence offsets were compared with published measurements on 103 pairs, whatever face was measured, and the conduction offsets on 40, many of them derived from measured gaps. They were 0.91 and 0.93 eV off (root mean square). Half of the valence offsets were within 0.38 eV, but 19 missed by over 1 eV, and the worst by 3.9 eV. Sorted afterwards, those with a face that is said to be made neutral by a partly filled plane, or with a warning of a field, did no better than predicting no change, and those with a gap of over 6 eV were about 1.2 eV off. The work and the dipole are unchecked. About a fifth of the library was added after this comparison: most of its magnets, ordered alloys and semimetals, every crystal of over 24 atoms, and those with Pr, Nd or a noble gas.", "properties": {"valence offset": {"bar": "missed, with a mean error in a change of 0.92 eV, against a bar of 0.35 and 1.76 for predicting no change", "least_change_taken_as_resolved": "0.95 eV"}, "conduction offset": {"bar": "missed, with a mean error in a change of 0.70 eV, against a bar of 0.35 and 1.42 for predicting no change", "least_change_taken_as_resolved": "0.95 eV"}}}, "known_limit": "Our DFT code often warns that a k-mesh, which is shifted off Γ, lacks the crystal's symmetry. For 107 bulk crystals with that warning, the HSE06 gaps were within 0.1 eV of VASP's. Its effect on the slabs is untested.", "warnings": ["BaSrTi₂O₆ is a small ordered cell, which stands for a crystal whose mixed atoms are usually disordered. Its gap and band edges may differ from a random one's by a few tenths of an eV.", "Nothing tests how far the two crystals would react in time, or whether this interface could be grown. Other faces, endings or oxygen contents can give very different values."], "substrate": {"formula": "BaSrTi2O6", "space_group": "I4mm", "lattice_lengths_A": [5.577, 5.577, 7.928], "face": "(110)", "cells_in_the_ending": 1, "outer_planes_before_relaxing": "Ti₂O₄, BaSrO₂ at 2.0 Å", "on_the_relaxed_bare_face": "each element's outermost atom lies at a depth of 0.0 Å for O, 0.1 Å for Ti, 1.8 Å for Sr and 1.9 Å for Ba", "hse06_gap_eV": 3.31, "r2scan_rvv10_gap_without_spin_orbit_coupling_eV": 2.23, "spin_orbit_coupling_included": true, "bare_ionisation_energy_eV": 7.32, "bare_electron_affinity_eV": 4.01}, "film": {"formula": "RbF", "space_group": "Fm-3m", "lattice_lengths_A": [5.588, 5.588, 5.588], "face": "(100)", "cells_in_the_ending": 1, "outer_planes_before_relaxing": "RbF, RbF at 2.8 Å", "on_the_relaxed_bare_face": "each element's outermost atom lies at a depth of 0.0 Å for Rb and 0.1 Å for F", "note": "The lattice lengths are the unstrained crystal's, and the bare levels the strained film's.", "hse06_gap_eV": 7.74, "r2scan_rvv10_gap_without_spin_orbit_coupling_eV": 6.35, "spin_orbit_coupling_included": true, "bare_ionisation_energy_eV": 7.3, "bare_electron_affinity_eV": -0.44}, "fit": "2 cells of RbF(100) on 1 of BaSrTi₂O₆(110), with [010] along [1-11], in 31.3 Å² and 78 atoms; the film is strained by +0.3% and −0.2% in the plane and +0.2% along its normal", "values": {"valence_offset_eV": -2.63, "conduction_offset_eV": 1.8, "work_of_separation_J_per_m2": 1.71, "shortest_distance_across_A": 2.07, "interface_dipole_eV": -2.65, "alignment": "straddling (type I), with the lower conduction edge in BaSrTi₂O₆ and the higher valence edge in BaSrTi₂O₆"}, "standard_errors": {}, "definitions": {"valence_offset_eV": "The film's valence edge less the substrate's.", "conduction_offset_eV": "The film's conduction edge less the substrate's.", "work_of_separation_J_per_m2": "The energy to part the interface into two relaxed slabs, with the film still strained.", "shortest_distance_across_A": "The shortest distance between an atom of the substrate and one of the film.", "interface_dipole_eV": "How far joining raises the film's levels against the substrate's, from where a common vacuum level puts them."}, "search": ["the learned potential PET-MAD, with D3's dispersion, relaxed 32 placings of 2 pairs of endings, and has a work of separation of 1.74 J/m² for this one", "BaSrTi₂O₆ ends, before relaxing and in one cell of its face, in Ti₂O₄, BaSrO₂ at 2.0 Å", "RbF ends, before relaxing and in one cell of its face, in RbF, RbF at 2.8 Å", "BaSrTi₂O₆'s indices are on its ordered cell's axes, and its (110) is the (100) face of its parent perovskite"], "other_endings": ["in the same DFT with BaSrTi₂O₆ ending in BaSrO₂, Ti₂O₄ at 2.0 Å, which ranks 0.90 J/m² behind: valence offset −3.95 eV, conduction offset +0.49 eV, dipole −0.81 eV and work of separation 0.81 J/m², with a bare ionisation energy of 4.17 eV for BaSrTi₂O₆ and F–Sr nearest across (its joined cell's furthest atom, of F, moved 0.32 Å)"], "bonding": "shortest distance across 2.07 Å (F–Ti, the film's atom first); contacts within 1.17 times their covalent radii and 0.7 Å of both atoms' shortest: F–Ti 6.4 per nm² at 2.07–2.08 Å, Rb–O 25.6 per nm² at 2.87–2.94 Å", "structure": {"cell_A": [[5.592, 0.0, 0.0], [-0.029, 5.591, 0.0], [0.0, 0.0, 50.4]], "symbols": "Ba Sr O O O Ti Ti O O O Ba Sr O O O Ti Ti O O O Ba Sr O O O Ti Ti O O O Ba Sr O O O Ti Ti O O O Ba Sr O O O Ti Ti O O O Rb F Rb F Rb F Rb F Rb F Rb F Rb F Rb F Rb F Rb F Rb F Rb F Rb F Rb F", "substrate_atoms": 50, "positions_from_the_learned_potential_A": [[2.77, 2.82, 6.89], [0.0, 0.01, 7.17], [2.72, 0.03, 6.9], [5.54, 2.87, 6.9], [1.34, 4.23, 8.84], [2.79, 0.01, 8.79], [-0.01, 2.8, 8.79], [4.12, 4.24, 8.82], [1.35, 1.45, 8.82], [4.15, 1.43, 8.8], [5.57, 0.02, 10.85], [2.78, 2.81, 10.85], [5.51, 2.84, 10.82], [2.75, 0.06, 10.82], [4.13, 1.45, 12.77], [-0.01, 2.79, 12.78], [2.77, 5.59, 12.78], [1.33, 1.46, 12.78], [4.11, 4.25, 12.78], [1.32, 4.25, 12.78], [2.76, 2.82, 14.75], [5.58, 0.01, 14.75], [2.74, 0.05, 14.75], [5.53, 2.85, 14.75], [1.32, 4.25, 16.72], [2.77, 5.59, 16.72], [-0.01, 2.79, 16.72], [4.11, 4.25, 16.72], [1.33, 1.46, 16.72], [4.13, 1.45, 16.73], [5.57, 0.02, 18.69], [2.77, 2.8, 18.69], [5.52, 2.84, 18.69], [2.75, 0.06, 18.69], [4.11, 1.44, 20.65], [0.03, 2.81, 20.66], [2.84, 0.02, 20.66], [1.31, 1.46, 20.66], [4.09, 4.25, 20.65], [1.3, 4.23, 20.66], [2.78, 2.83, 22.66], [0.03, 0.03, 22.7], [2.71, 0.04, 22.63], [5.52, 2.84, 22.62], [1.27, 4.23, 24.58], [2.88, 0.03, 24.54], [0.06, 2.83, 24.54], [4.09, 4.27, 24.58], [1.28, 1.45, 24.57], [4.11, 1.41, 24.58], [2.78, 2.83, 43.51], [2.8, 0.03, 43.46], [2.81, 0.04, 40.71], [0.0, 0.03, 40.74], [2.78, 2.83, 37.91], [2.8, 0.03, 37.91], [2.8, 0.03, 35.11], [0.0, 0.03, 35.11], [2.78, 2.83, 32.31], [2.8, 0.03, 32.31], [2.79, 0.04, 29.55], [2.77, 2.83, 29.51], [2.75, 2.84, 26.72], [2.73, 0.04, 26.6], [0.0, 0.03, 43.51], [-0.01, 2.82, 43.46], [-0.0, 2.83, 40.71], [2.78, 2.83, 40.74], [0.0, 0.03, 37.91], [-0.01, 2.83, 37.91], [-0.01, 2.83, 35.11], [2.78, 2.83, 35.11], [0.0, 0.03, 32.31], [-0.01, 2.83, 32.31], [5.57, 2.83, 29.53], [5.58, 0.03, 29.52], [5.56, 0.04, 26.72], [5.52, 2.84, 26.61]], "relaxed_positions_A": [[2.77, 2.82, 6.89], [0.0, 0.01, 7.17], [2.72, 0.03, 6.9], [5.54, 2.87, 6.9], [1.34, 4.23, 8.84], [2.79, 0.01, 8.79], [-0.01, 2.8, 8.79], [4.12, 4.24, 8.82], [1.35, 1.45, 8.82], [4.15, 1.43, 8.8], [5.57, 0.02, 10.85], [2.78, 2.81, 10.85], [5.51, 2.84, 10.82], [2.75, 0.06, 10.82], [4.13, 1.45, 12.77], [-0.01, 2.79, 12.78], [2.77, 5.59, 12.78], [1.33, 1.46, 12.78], [4.11, 4.25, 12.78], [1.32, 4.25, 12.78], [2.76, 2.82, 14.75], [5.58, 0.01, 14.75], [2.74, 0.05, 14.75], [5.53, 2.85, 14.75], [1.32, 4.25, 16.72], [2.77, 5.59, 16.72], [-0.01, 2.79, 16.72], [4.11, 4.25, 16.72], [1.33, 1.46, 16.72], [4.13, 1.45, 16.73], [5.57, 0.02, 18.69], [2.77, 2.8, 18.69], [5.52, 2.84, 18.69], [2.75, 0.06, 18.69], [4.11, 1.44, 20.65], [0.03, 2.82, 20.65], [2.84, 0.02, 20.65], [1.31, 1.46, 20.66], [4.09, 4.25, 20.65], [1.3, 4.23, 20.66], [2.78, 2.83, 22.65], [0.03, 0.03, 22.7], [2.72, 0.04, 22.64], [5.52, 2.84, 22.63], [1.27, 4.23, 24.58], [2.87, 0.03, 24.55], [0.06, 2.83, 24.54], [4.09, 4.27, 24.58], [1.28, 1.45, 24.58], [4.11, 1.41, 24.58], [2.77, 2.83, 43.5], [2.79, 0.03, 43.45], [2.8, 0.04, 40.69], [-0.01, 0.03, 40.72], [2.78, 2.83, 37.9], [2.79, 0.03, 37.9], [2.79, 0.03, 35.1], [-0.01, 0.03, 35.1], [2.78, 2.83, 32.3], [2.79, 0.03, 32.3], [2.78, 0.03, 29.5], [2.77, 2.83, 29.53], [2.75, 2.84, 26.7], [2.73, 0.04, 26.62], [-0.01, 0.03, 43.5], [-0.02, 2.82, 43.45], [-0.01, 2.83, 40.69], [2.77, 2.83, 40.72], [-0.01, 0.03, 37.9], [-0.02, 2.83, 37.9], [-0.02, 2.83, 35.1], [2.78, 2.83, 35.1], [-0.01, 0.03, 32.3], [-0.02, 2.83, 32.3], [5.57, 2.83, 29.49], [5.58, 0.03, 29.54], [5.56, 0.04, 26.71], [5.52, 2.84, 26.62]], "largest_force_eV_per_A": 0.036}, "run_times": ["structure search with the learned potential PET-MAD and D3 (78 atoms): 165 s on 16 vCPUs (AMD EPYC).", "r²SCAN+rVV10 potentials and edges of a bulk crystal in our DFT code, 2 runs (2 to 10 atoms): 7 to 10 s each on 16 vCPUs (AMD EPYC).", "HSE06 band edges of a bulk crystal in our DFT code, 2 runs (2 to 10 atoms): 4 to 11 s each on 16 vCPUs (AMD EPYC).", "r²SCAN+rVV10 relaxation of a slab in our DFT code, 4 runs (28 to 78 atoms): 20 to 231 s each on 16 vCPUs (AMD EPYC, Intel Xeon).", "r²SCAN+rVV10 single point of a slab in our DFT code, 5 runs (28 to 78 atoms): 18 to 67 s each on 16 vCPUs (AMD EPYC, Intel Xeon).", "r²SCAN+rVV10 relaxation of a slab in our DFT code (78 atoms): 454 s on 16 vCPUs (AMD EPYC)."]}